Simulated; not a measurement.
{"series": "Ordered monolayers: R = phenyl; bare Au(111); 3.43 molecules per nm²", "what_changes": "the head", "about": "These values are gathered from the members' own records, and the series may have further members that aren't given here. A pair of members is compared in the methods that have both. The methods disagree on it if two put it in opposite orders, each by more than any stated margin, and it's otherwise too close to tell if one is within that margin. Signs are counted likewise. A percentage is null where the mean size is within the margin. Agreement between methods doesn't show that they're right.", "quantities": [{"quantity": "the energy of the equation, per molecule, in eV", "methods_and_checks": ["Plane-wave PAW DFT in VASP 6.6.1, at 0 K with no vibrations. rev-vdW-DF2 relaxed the structures, and r²SCAN+rVV10, optB88-vdW and BEEF-vdW are single points on those. These calculations missed our marks against measured monolayers, as their changes of work function are off by 69 to 87%, mostly too negative, and their energies are unchecked. A second, harder search of 55 random layers found a packing over 0.1 eV lower for 3 of them, by up to 0.3 eV (16%). It moved their changes of work function, which depend strongly on the packing, by about 0.14 eV (12%) on average, and by up to 1.6 eV."], "members": [{"member": "R–COOH → RCOO* + ½ H₂", "rev-vdW-DF2": 0.09, "r²SCAN+rVV10": -0.02, "optB88-vdW": -0.05, "BEEF-vdW": 0.37}, {"member": "R–C≡CH → RCC* + ½ H₂", "rev-vdW-DF2": -0.21, "r²SCAN+rVV10": -0.33, "optB88-vdW": -0.22, "BEEF-vdW": 0.31}, {"member": "R–NH₂ → RNH₂*", "rev-vdW-DF2": -0.82, "r²SCAN+rVV10": -0.96, "optB88-vdW": -0.96, "BEEF-vdW": -0.38}, {"member": "R–OH → RO* + ½ H₂", "rev-vdW-DF2": 0.41, "r²SCAN+rVV10": 0.28, "optB88-vdW": 0.29, "BEEF-vdW": 0.98}, {"member": "R–PO(OH)₂ → RPO₃* + H₂", "rev-vdW-DF2": 0.89, "r²SCAN+rVV10": 0.82, "optB88-vdW": 0.72, "BEEF-vdW": 1.35}, {"member": "R–PO(OH)₂ → RPO₃H* + ½ H₂", "rev-vdW-DF2": -0.65, "r²SCAN+rVV10": -0.79, "optB88-vdW": -0.87, "BEEF-vdW": -0.26}, {"member": "R–SO₃H → RSO₃* + ½ H₂", "rev-vdW-DF2": -0.32, "r²SCAN+rVV10": -0.53, "optB88-vdW": -0.48, "BEEF-vdW": 0.03}], "agreement": {"margin": 0.1, "all methods": {"on_each_member's_sign": {"agree": 4, "disagree": 1, "too_close_to_tell": 2}, "on_each_pair's_order": {"agree": 19, "disagree": 0, "too_close_to_tell": 2}}, "r²SCAN+rVV10 against rev-vdW-DF2": {"on_each_member's_sign": {"agree": 6, "disagree": 0, "too_close_to_tell": 1}, "on_each_pair's_order": {"agree": 21, "disagree": 0}, "mean_difference": -0.131, "mean_absolute_difference_as_percent_of_the_mean_size": 27.1, "mean_absolute_difference_in_changes_between_members_as_percent_of_their_mean_size": 6.5}, "optB88-vdW against rev-vdW-DF2": {"on_each_member's_sign": {"agree": 6, "disagree": 0, "too_close_to_tell": 1}, "on_each_pair's_order": {"agree": 20, "disagree": 0, "too_close_to_tell": 1}, "mean_difference": -0.137, "mean_absolute_difference_as_percent_of_the_mean_size": 28.3, "mean_absolute_difference_in_changes_between_members_as_percent_of_their_mean_size": 9.8}, "BEEF-vdW against rev-vdW-DF2": {"on_each_member's_sign": {"agree": 4, "disagree": 1, "too_close_to_tell": 2}, "on_each_pair's_order": {"agree": 20, "disagree": 0, "too_close_to_tell": 1}, "mean_difference": 0.43, "mean_absolute_difference_as_percent_of_the_mean_size": 88.8, "mean_absolute_difference_in_changes_between_members_as_percent_of_their_mean_size": 16.7}}}, {"quantity": "the change of work function, in eV", "methods_and_checks": ["Plane-wave PAW DFT in VASP 6.6.1, at 0 K with no vibrations. rev-vdW-DF2 relaxed the structures, and r²SCAN+rVV10, optB88-vdW and BEEF-vdW are single points on those. These calculations missed our marks against measured monolayers, as their changes of work function are off by 69 to 87%, mostly too negative, and their energies are unchecked. A second, harder search of 55 random layers found a packing over 0.1 eV lower for 3 of them, by up to 0.3 eV (16%). It moved their changes of work function, which depend strongly on the packing, by about 0.14 eV (12%) on average, and by up to 1.6 eV."], "members": [{"member": "R–COOH → RCOO* + ½ H₂", "rev-vdW-DF2": -1.0, "r²SCAN+rVV10": -0.89, "optB88-vdW": -0.96, "BEEF-vdW": -0.77}, {"member": "R–C≡CH → RCC* + ½ H₂", "rev-vdW-DF2": -1.83, "r²SCAN+rVV10": -1.81, "optB88-vdW": -1.8, "BEEF-vdW": -1.64}, {"member": "R–NH₂ → RNH₂*", "rev-vdW-DF2": -1.53, "r²SCAN+rVV10": -1.49, "optB88-vdW": -1.53, "BEEF-vdW": -1.42}, {"member": "R–OH → RO* + ½ H₂", "rev-vdW-DF2": -0.5, "r²SCAN+rVV10": -0.34, "optB88-vdW": -0.47, "BEEF-vdW": -0.28}, {"member": "R–PO(OH)₂ → RPO₃* + H₂", "rev-vdW-DF2": -0.26, "r²SCAN+rVV10": -0.03, "optB88-vdW": -0.21, "BEEF-vdW": 0.06}, {"member": "R–PO(OH)₂ → RPO₃H* + ½ H₂", "rev-vdW-DF2": -0.82, "r²SCAN+rVV10": -0.7, "optB88-vdW": -0.82, "BEEF-vdW": -0.59}, {"member": "R–SO₃H → RSO₃* + ½ H₂", "rev-vdW-DF2": -1.46, "r²SCAN+rVV10": -1.35, "optB88-vdW": -1.42, "BEEF-vdW": -1.21}], "agreement": {"margin": 0.3, "all methods": {"on_each_member's_sign": {"agree": 5, "disagree": 0, "too_close_to_tell": 2}, "on_each_pair's_order": {"agree": 17, "disagree": 0, "too_close_to_tell": 4}}, "r²SCAN+rVV10 against rev-vdW-DF2": {"on_each_member's_sign": {"agree": 6, "disagree": 0, "too_close_to_tell": 1}, "on_each_pair's_order": {"agree": 17, "disagree": 0, "too_close_to_tell": 4}, "mean_difference": 0.113, "mean_absolute_difference_as_percent_of_the_mean_size": 10.7, "mean_absolute_difference_in_changes_between_members_as_percent_of_their_mean_size": 11.9}, "optB88-vdW against rev-vdW-DF2": {"on_each_member's_sign": {"agree": 6, "disagree": 0, "too_close_to_tell": 1}, "on_each_pair's_order": {"agree": 17, "disagree": 0, "too_close_to_tell": 4}, "mean_difference": 0.0271, "mean_absolute_difference_as_percent_of_the_mean_size": 2.6, "mean_absolute_difference_in_changes_between_members_as_percent_of_their_mean_size": 3.2}, "BEEF-vdW against rev-vdW-DF2": {"on_each_member's_sign": {"agree": 5, "disagree": 0, "too_close_to_tell": 2}, "on_each_pair's_order": {"agree": 17, "disagree": 0, "too_close_to_tell": 4}, "mean_difference": 0.221, "mean_absolute_difference_as_percent_of_the_mean_size": 20.9, "mean_absolute_difference_in_changes_between_members_as_percent_of_their_mean_size": 10.3}}}]}